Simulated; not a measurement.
{"reaction": "NbH3F2 + H2 → NbH4F + HF", "what": "Hydrogenolysis in the gas: one H of H2 takes the place of F on Nb, and that leaves with the other.", "about": "One reaction of two uncharged molecules in the gas. The first is a precursor for atomic layer or chemical vapour deposition, a fragment of one or the product of its earlier exchanges, and the other a co-reactant, etchant, by-product or radical that it may meet. Such reactions run where doses overlap, and are only analogues of those on a surface. The reaction was listed by rule, so the same pair may react faster in another way, and its molecules may never have been made. Each is taken as a monomer, though some, such as BH3 and many of Al's, dimerise. Formulas show which atoms are joined, and no multiple bonds.", "method": {"program": "PySCF 2.15.1, in Gaussian basis sets with density fitting. Elements beyond Kr have scalar-relativistic core potentials, and lighter ones no relativity.", "search": "The learned potential OrbMol-v2 searched each molecule's shapes, conformers and spins. It sought the path from random guesses with the bonds half made, and by drawing the free molecules together, and followed each saddle down on both sides. Isomers of one complex are taken to interconvert freely.", "structures": "The lowest few forms of each molecule and the lowest path's saddles were relaxed in ωB97X-D3(BJ), in def2-TZVP with def2-SVP on C and H. So were that path's intermediates, and the reactants' complex and the deepest one where the potential binds them by over 34 kJ/mol, in one whole spin. That functional also gave the harmonic vibrations (by finite differences), the dipoles, the Mayer bond orders and the Hirshfeld charges, whose free atoms are spherical, spin-restricted Hartree–Fock ones.", "energies": "Single points on those structures in def2-TZVPD, with no counterpoise correction. ωB97M-V is the main method, and each molecule has the spin that is lowest in it. Open shells are unrestricted, and so is a singlet saddle, pair's complex or molecule with a partly filled d shell, where ωB97X-D3(BJ) finds that lower. Those states were tested for stability only in that functional, from which the others start. The d⁰ molecules of Cr, Ru and Os were tested too, unless a doubt says otherwise, but are taken as open shells only where all four functionals prefer that by 8 kJ/mol or more, since exact exchange favours it. Other singlet molecules are restricted and untested. r²SCAN has no exact exchange, and usually puts barriers too low. Spin–orbit coupling is left out, but for the levels of free O, OH and halogen atoms, which are from separate first-order PBE0 runs in our DFT code.", "CCSD(T)": "On restricted Hartree–Fock orbitals with a frozen core, in def2-TZVPP, plus MP2's change on going to def2-QZVPP. It isn't extrapolated to a complete basis. Transition metals' outer s and p shells, and the d shells of Ga to Br and In to I, are correlated in these valence bases with no counterpoise correction, which overbinds their saddles and complexes (by up to 26 kJ/mol, or 39%, in a few tests in MP2).", "thermal_terms": "Ideal gases at 1 bar, of rigid rotors with unscaled harmonic vibrations, each in one conformer. The entropy of modes under about 100 cm⁻¹ is damped by Grimme's formula. All the methods share these terms.", "rates": "Transition-state theory from the free reactants over each saddle, with Eckart's tunnelling. That is in series with their meeting, as hard spheres 5 Å across, and with the products' parting, by detailed balance with such a meeting (or for a single product, with its falling apart at kT/h). They're forward rates, in the limit of high pressure, with any complex in a steady state. An error of 10 kJ/mol changes one eightfold at 300 °C. The shared entropies' error can be tenfold too, and isn't in the spread."}, "known_errors": ["Against measurements on small molecules, ωB97M-V missed three of our five marks. Its reaction enthalpies are off by 7 kJ/mol on average (8%) in 27 cases with no transition metal, which passed, and by 20 (24%) in 14 with one, which missed. Its 16 rates of abstraction are off threefold on average, which passed. Its 12 other rates are off twentyfold, and their changes between like cases by 106%, which missed. The worst are its only two of transition metals: Ti(NMe2)4 with NH3 is ten million times too slow, for no known reason, and Fe(CO)4 with H2, which changes spin, 20,000 times too fast. Its 20 activation energies are off by 7 kJ/mol (42%), which missed. In that order CCSD(T), which lacks that Ti case, is off by 6%, 16%, elevenfold, eightfold and 21%. Four more cases have no calculated rate. Nearly all the rates are of silanes and germanes, and none is of Mo, W, Ru, Rh or Ir, nor of an exchange between centres, a silylation, an addition to an oxo or a transfer of O.", "In 47 random cases with a rate, most of them small, a separate search from other random starts gave one over ten times higher in 1 (2%), by 300,000 times, and over ten times lower in 2.", "DFT refines only the potential's lowest saddle for a stage, unless that fails. "], "molecules": {"NbH3F2": {"spin": "singlet", "reacting_bonds": ["Nb–F 1.85 Å, order 0.96"], "charges_e": ["Nb +0.81"], "dipole_D": 0.91, "symmetry_number": 2}, "H2": {"spin": "singlet", "reacting_bonds": ["H–H 0.76 Å, order 1.00"], "dipole_D": 0.0, "symmetry_number": 2}, "NbH4F": {"spin": "singlet", "reacting_bonds": ["Nb–H 1.70 Å, order 0.95"], "charges_e": ["Nb +0.75"], "dipole_D": 0.87, "symmetry_number": 1}, "HF": {"spin": "singlet", "reacting_bonds": ["H–F 0.93 Å, order 0.97"], "dipole_D": 1.9, "symmetry_number": 1}}, "reaction_enthalpy_at_298_K_kJ_mol": {"ωB97M-V": 217.8, "PW6B95-D3(BJ)": 220.2, "PBE0-D3(BJ)": 214.8, "r²SCAN-D4": 233.9, "CCSD(T)": 219.6, "range": "19.1 kJ/mol, 9% of their mean size", "signs": "agree"}, "of_which_zero_point_kJ_mol": 4.9, "reaction_entropy_at_298_K_J_mol_K": 33.5, "ωB97M-V_reaction_free_energy_at_1_bar_kJ_mol": {"100 °C": 205.3, "200 °C": 202.1, "300 °C": 199.0, "400 °C": 195.9}, "paths": [{"whole_spin": "singlet", "tries": 64, "path": "The lowest found. A lower one may exist.", "stages": [{"no_barrier": "On the potential the free products can fall together into the reactants' complex with no barrier. ωB97X-D3(BJ) single points at 20 places on that approach, from +1 to -232 kJ/mol over those molecules in their lowest spins, show none over 4 kJ/mol, though one between two of them wouldn't show, and that functional and basis tend to bind more than ωB97M-V does."}], "lowest_complexes_found": [{"what": "the reactants' complex", "enthalpy_over_the_free_reactants_at_298_K_kJ_mol": {"ωB97M-V": -4.0, "PW6B95-D3(BJ)": -3.7, "PBE0-D3(BJ)": -4.7, "r²SCAN-D4": -5.2, "range": "1.5 kJ/mol, of values near zero", "signs": "agree"}, "entropy_at_298_K_J_mol_K": -95.9, "parting": ["Nb–F 1.85 Å, order 0.96", "H–H 0.77 Å, order 0.89"], "forming": ["Nb–H 2.45 Å, order 0.10", "H–F 2.70 Å, order 0.00"], "charge_on_the_first_reactants_atoms_e": -0.08}]}], "rates": {"no_saddle": "The methods enter only by the reaction's free energy, so their agreement says nothing of the rate's error.", "°C": [100, 200, 300, 400], "log10_rate_constant_cm3_per_molecule_and_s": {"ωB97M-V": [-38.0, -31.5, -27.3, -24.3], "PW6B95-D3(BJ)": [-38.4, -31.8, -27.5, -24.5], "PBE0-D3(BJ)": [-37.6, -31.2, -27.0, -24.1], "r²SCAN-D4": [-40.3, -33.3, -28.8, -25.6], "CCSD(T)": [-38.3, -31.7, -27.5, -24.5], "range": [2.7, 2.1, 1.8, 1.5]}, "ωB97M-V_log10_chance_per_collision": [-29.2, -22.8, -18.6, -15.7], "ωB97M-V_limited_at_300_°C_by": "the products' parting, so this is only a ceiling, and the need to line up can make the real rate far lower"}, "run_times": ["search over shapes, conformers and spins, with the learned potential OrbMol-v2, 4 runs (2 to 6 atoms): 12 to 22 s each on 4 vCPUs (AMD EPYC, Intel Xeon).", "ωB97X-D3(BJ) relaxations and vibrations, and single points in four functionals, in PySCF, 4 runs (2 to 6 atoms): 8 to 86 s each on 4 vCPUs (AMD EPYC).", "search for forms with the ligands in other places, with the learned potential OrbMol-v2, 2 runs (6 atoms): 23 to 24 s each on 4 vCPUs (AMD EPYC).", "ωB97X-D3(BJ) relaxations and vibrations, and single points in four functionals, in PySCF, 2 runs (6 atoms): 70 to 108 s each on 8 vCPUs (AMD EPYC).", "search for a reaction's path, with the learned potential OrbMol-v2 (8 atoms): 272 s on 16 vCPUs (AMD EPYC).", "ωB97X-D3(BJ) single points along a path, in PySCF (8 atoms): 76 s on 4 vCPUs (AMD EPYC).", "ωB97X-D3(BJ) relaxation of a complex, its vibrations, and single points in four functionals, in PySCF (8 atoms): 384 s on 4 vCPUs (AMD EPYC).", "CCSD(T) in a triple-zeta basis, and MP2 in that and a quadruple-zeta one, in PySCF, 4 runs (2 to 6 atoms): 4 to 142 s each on 4 vCPUs (AMD EPYC, Intel Xeon)."]}